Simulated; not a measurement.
{"material": "Pm-3m Mg₃NF₃(100) on C2/m As₂Te₃(100)", "family": "junctions of semiconductors and insulators", "design": {"substrate": "As2Te3", "film": "Mg3NF3", "fit": 1}, "method": "One abrupt interface between two stoichiometric slabs in vacuum, at 0 K, with the film strained to the substrate. Indices are on the axes of each space group's standard setting. Each crystal was relaxed beforehand in r²SCAN+rVV10 in VASP. The learned potential PET-MAD ranked its faces and endings, and with D3 chose the arrangement, and but for magnetic metals and some other magnets set the film's thinning and inner displacements and each slab's far face, which DFT holds as they are. r²SCAN+rVV10 in our DFT code (PAW, 480 eV, dipole correction) relaxed up to 6 Å on each side of the interface, and the same atoms of each slab alone, for up to three pairs of endings. The values are those of the pair with the highest work of separation less the cost of its two cuts, which is the potential's less what the bare slabs gain in DFT. Band edges are those of the unstrained bulk crystals in HSE06, plus any spin–orbit shift from r²SCAN in VASP, lined up by the atoms' potentials in each slab's middle, and followed to the interface along any field there.", "check_against_measurements": {"summary": "The valence offsets were compared with published measurements on 103 pairs, whatever face was measured, and the conduction offsets on 40, many of them derived from measured gaps. They were 0.91 and 0.93 eV off (root mean square). Half of the valence offsets were within 0.38 eV, but 19 missed by over 1 eV, and the worst by 3.9 eV. Sorted afterwards, those with a face that is said to be made neutral by a partly filled plane, or with a warning of a field, did no better than predicting no change, and those with a gap of over 6 eV were about 1.2 eV off. The work and the dipole are unchecked. About a fifth of the library was added after this comparison: most of its magnets, ordered alloys and semimetals, every crystal of over 24 atoms, and those with Pr, Nd or a noble gas.", "properties": {"valence offset": {"bar": "missed, with a mean error in a change of 0.92 eV, against a bar of 0.35 and 1.76 for predicting no change", "least_change_taken_as_resolved": "0.95 eV"}, "conduction offset": {"bar": "missed, with a mean error in a change of 0.70 eV, against a bar of 0.35 and 1.42 for predicting no change", "least_change_taken_as_resolved": "0.95 eV"}}}, "known_limit": "Our DFT code often warns that a k-mesh, which is shifted off Γ, lacks the crystal's symmetry. For 107 bulk crystals with that warning, the HSE06 gaps were within 0.1 eV of VASP's. Its effect on the slabs is untested.", "warnings": ["Spin–orbit coupling may close or invert As₂Te₃'s gap, which these edges don't allow for, so they may be out by a few tenths of an eV.", "Nothing tests how far the two crystals would react in time, or whether this interface could be grown. Other faces, endings or oxygen contents can give very different values."], "substrate": {"formula": "As2Te3", "space_group": "C2/m", "lattice_lengths_A": [14.653, 4.022, 10.022], "face": "(100)", "cells_in_the_ending": 1, "outer_planes_before_relaxing": "Te, AsTe at 1.3 Å, AsTe at 2.6 Å", "on_the_relaxed_bare_face": "each element's outermost atom lies at a depth of 0.0 Å for Te and 1.2 Å for As", "hse06_gap_eV": 0.67, "r2scan_rvv10_gap_without_spin_orbit_coupling_eV": 0.57, "spin_orbit_coupling_included": true, "bare_ionisation_energy_eV": 4.88, "bare_electron_affinity_eV": 4.22}, "film": {"formula": "Mg3NF3", "space_group": "Pm-3m", "lattice_lengths_A": [4.181, 4.181, 4.181], "face": "(100)", "cells_in_the_ending": 1, "outer_planes_before_relaxing": "Mg₂NF, MgF₂ at 2.1 Å", "on_the_relaxed_bare_face": "each element's outermost atom lies at a depth of 0.0 Å for F, 0.3 Å for Mg and 0.4 Å for N", "note": "The lattice lengths are the unstrained crystal's, and the bare levels the strained film's.", "hse06_gap_eV": 5.48, "r2scan_rvv10_gap_without_spin_orbit_coupling_eV": 4.52, "spin_orbit_coupling_included": false, "bare_ionisation_energy_eV": 5.6, "bare_electron_affinity_eV": 0.11}, "fit": "5 cells of Mg₃NF₃(100) on 2 of As₂Te₃(100), with [010] along [010], in 80.6 Å² and 255 atoms; the film is strained by −3.8% and −4.1% in the plane and +2.3% along its normal", "values": {"valence_offset_eV": -0.82, "conduction_offset_eV": 3.99, "work_of_separation_J_per_m2": 0.25, "shortest_distance_across_A": 3.05, "interface_dipole_eV": -0.11, "alignment": "straddling (type I), with the lower conduction edge in As₂Te₃ and the higher valence edge in As₂Te₃"}, "standard_errors": {}, "definitions": {"valence_offset_eV": "The film's valence edge less the substrate's.", "conduction_offset_eV": "The film's conduction edge less the substrate's.", "work_of_separation_J_per_m2": "The energy to part the interface into two relaxed slabs, with the film still strained.", "shortest_distance_across_A": "The shortest distance between an atom of the substrate and one of the film.", "interface_dipole_eV": "How far joining raises the film's levels against the substrate's, from where a common vacuum level puts them."}, "search": ["the learned potential PET-MAD, with D3's dispersion, relaxed 32 placings of 2 pairs of endings, and has a work of separation of 0.34 J/m² for this one", "As₂Te₃ ends, before relaxing and in one cell of its face, in Te, AsTe at 1.3 Å, AsTe at 2.6 Å", "Mg₃NF₃ ends, before relaxing and in one cell of its face, in Mg₂NF, MgF₂ at 2.1 Å"], "other_endings": ["in the same DFT with Mg₃NF₃ ending in MgF₂, Mg₂NF at 2.1 Å, which ranks 0.06 J/m² behind: valence offset −0.27 eV, conduction offset +4.54 eV, dipole +0.30 eV and work of separation 0.19 J/m², with a bare ionisation energy of 5.46 eV for Mg₃NF₃ and F–Te nearest across (its joined cell's furthest atom, of Te, moved 0.23 Å)"], "bonding": "shortest distance across 3.05 Å (Mg–Te, the film's atom first); contacts within 1.17 times their covalent radii and 0.7 Å of both atoms' shortest: Mg–Te 2.5 per nm² at 3.05–3.24 Å", "structure": {"cell_A": [[4.022, 0.0, 0.0], [0.0, 20.045, 0.0], [0.0, 0.0, 64.0]], "symbols": "Te As Te As Te Te As Te As Te Te As Te As Te Te As Te As Te Te As Te As Te Te As Te As Te Te As Te As Te Te As Te As Te Te As Te As Te Te As Te As Te Te As Te As Te Te As Te As Te Te As Te As Te Te As Te As Te Te As Te As Te Te As Te As Te Mg F F Mg Mg N F Mg F F Mg Mg N F Mg F F Mg Mg N F Mg F F Mg Mg N F Mg F F Mg Mg N F Mg F F Mg Mg N F Mg F F Mg Mg N F Mg F F Mg Mg N F Mg F F Mg Mg N F Mg F F Mg Mg N F Mg F F Mg Mg N F Mg F F Mg Mg N F Mg F F Mg Mg N F Mg F F Mg Mg N F Mg F F Mg Mg N F Mg F F Mg Mg N F Mg F F Mg Mg N F Mg F F Mg Mg N F Mg F F Mg Mg N F Mg F F Mg Mg N F Mg F F Mg Mg N F Mg F F Mg Mg N F Mg F F Mg Mg N F Mg F F Mg Mg N F Mg F F Mg Mg N F", "substrate_atoms": 80, "positions_from_the_learned_potential_A": [[2.01, 5.13, 6.81], [4.02, 6.5, 8.01], [4.01, 1.83, 8.22], [2.0, 3.48, 9.35], [2.0, 8.78, 9.65], [4.02, 5.36, 10.37], [4.01, 0.61, 10.68], [2.0, 2.27, 11.8], [2.01, 7.55, 11.98], [0.0, 8.96, 13.18], [4.02, 4.61, 14.18], [2.01, 6.02, 15.38], [2.01, 1.3, 15.56], [4.02, 2.95, 16.67], [4.02, 8.18, 16.94], [2.01, 4.8, 17.72], [2.01, 0.01, 17.99], [4.02, 1.66, 19.1], [4.02, 6.96, 19.28], [2.01, 8.37, 20.49], [2.01, 4.02, 21.48], [0.0, 5.43, 22.68], [4.02, 0.71, 22.86], [2.01, 2.36, 23.97], [2.01, 7.59, 24.24], [4.02, 4.21, 25.03], [0.0, 9.44, 25.3], [2.01, 1.07, 26.41], [2.01, 6.37, 26.58], [0.0, 7.78, 27.79], [4.02, 3.43, 28.78], [2.02, 4.83, 29.98], [2.02, 0.15, 30.17], [0.0, 1.79, 31.31], [0.01, 7.07, 31.43], [2.02, 3.64, 32.33], [2.01, 8.91, 32.54], [0.02, 0.46, 33.76], [0.0, 5.77, 33.73], [2.02, 7.13, 34.91], [2.01, 15.15, 6.81], [4.02, 16.53, 8.01], [4.01, 11.85, 8.22], [2.0, 13.51, 9.35], [2.0, 18.8, 9.65], [4.02, 15.39, 10.37], [4.01, 10.63, 10.68], [2.0, 12.29, 11.8], [2.01, 17.58, 11.98], [0.0, 18.98, 13.18], [4.02, 14.64, 14.18], [2.01, 16.04, 15.38], [2.01, 11.32, 15.56], [4.02, 12.97, 16.67], [4.02, 18.2, 16.94], [2.01, 14.82, 17.72], [2.01, 10.03, 17.99], [4.02, 11.68, 19.1], [4.02, 16.98, 19.28], [2.01, 18.39, 20.49], [2.01, 14.05, 21.48], [0.0, 15.45, 22.68], [4.02, 10.73, 22.86], [2.01, 12.38, 23.97], [2.01, 17.61, 24.24], [4.02, 14.23, 25.03], [0.0, 19.46, 25.3], [2.01, 11.09, 26.41], [2.01, 16.39, 26.58], [0.0, 17.8, 27.79], [4.02, 13.45, 28.78], [2.01, 14.86, 29.97], [2.02, 10.21, 30.14], [0.0, 11.82, 31.31], [0.01, 17.04, 31.48], [2.02, 13.68, 32.33], [2.02, 18.87, 32.57], [0.01, 10.53, 33.75], [0.0, 15.76, 33.8], [2.01, 17.14, 35.0], [0.11, 14.52, 57.12], [0.1, 16.52, 57.19], [2.12, 14.52, 57.19], [2.12, 14.52, 55.05], [0.11, 16.52, 55.05], [0.11, 14.52, 55.02], [2.12, 16.52, 55.01], [0.11, 14.52, 52.89], [0.11, 16.52, 52.89], [2.12, 14.52, 52.89], [2.12, 14.52, 50.75], [0.11, 16.52, 50.75], [0.11, 14.52, 50.75], [2.12, 16.52, 50.75], [0.11, 14.52, 48.61], [0.11, 16.52, 48.61], [2.12, 14.52, 48.61], [2.12, 14.52, 46.47], [0.11, 16.52, 46.47], [0.11, 14.52, 46.47], [2.12, 16.52, 46.47], [0.11, 14.52, 44.33], [0.11, 16.52, 44.33], [2.12, 14.52, 44.33], [2.12, 14.52, 42.17], [0.11, 16.52, 42.14], [0.11, 14.53, 42.2], [2.12, 16.53, 42.15], [0.11, 14.46, 40.01], [0.1, 16.53, 40.03], [2.12, 14.45, 40.02], [2.12, 14.5, 37.86], [0.11, 16.53, 37.92], [0.1, 14.47, 37.85], [2.12, 16.52, 38.14], [0.11, 10.51, 57.12], [0.1, 12.51, 57.19], [2.12, 10.51, 57.19], [2.12, 10.51, 55.05], [0.11, 12.51, 55.05], [0.11, 10.51, 55.02], [2.12, 12.51, 55.01], [0.11, 10.51, 52.89], [0.11, 12.51, 52.89], [2.12, 10.51, 52.89], [2.12, 10.51, 50.75], [0.11, 12.52, 50.75], [0.11, 10.51, 50.75], [2.12, 12.52, 50.75], [0.11, 10.51, 48.61], [0.11, 12.52, 48.61], [2.12, 10.51, 48.61], [2.12, 10.51, 46.47], [0.11, 12.52, 46.47], [0.11, 10.51, 46.47], [2.12, 12.52, 46.47], [0.11, 10.51, 44.33], [0.11, 12.52, 44.33], [2.12, 10.51, 44.33], [2.12, 10.52, 42.19], [0.11, 12.52, 42.2], [0.11, 10.51, 42.2], [2.12, 12.52, 42.26], [0.11, 10.6, 40.03], [0.1, 12.53, 40.18], [2.12, 10.57, 40.03], [2.11, 10.59, 37.89], [0.1, 12.53, 37.26], [0.1, 10.6, 37.89], [2.12, 12.53, 36.99], [0.11, 6.5, 57.12], [0.1, 8.5, 57.19], [2.12, 6.5, 57.19], [2.12, 6.5, 55.05], [0.11, 8.5, 55.05], [0.11, 6.5, 55.02], [2.12, 8.5, 55.01], [0.11, 6.5, 52.89], [0.11, 8.51, 52.89], [2.12, 6.5, 52.89], [2.12, 6.5, 50.75], [0.11, 8.51, 50.75], [0.11, 6.5, 50.75], [2.12, 8.51, 50.75], [0.11, 6.5, 48.61], [0.11, 8.51, 48.61], [2.12, 6.5, 48.61], [2.12, 6.5, 46.47], [0.11, 8.51, 46.47], [0.11, 6.5, 46.47], [2.12, 8.51, 46.47], [0.11, 6.5, 44.33], [0.11, 8.51, 44.33], [2.12, 6.5, 44.33], [2.12, 6.5, 42.17], [0.11, 8.51, 42.15], [0.11, 6.5, 42.18], [2.12, 8.51, 42.18], [0.1, 6.48, 40.03], [0.1, 8.54, 40.04], [2.11, 6.47, 40.06], [2.11, 6.49, 37.79], [0.1, 8.54, 37.94], [0.1, 6.49, 37.93], [2.11, 8.56, 37.91], [0.11, 2.49, 57.12], [0.1, 4.5, 57.19], [2.12, 2.49, 57.19], [2.12, 2.49, 55.05], [0.11, 4.5, 55.05], [0.11, 2.49, 55.02], [2.12, 4.5, 55.01], [0.11, 2.49, 52.89], [0.11, 4.5, 52.89], [2.12, 2.49, 52.89], [2.12, 2.49, 50.75], [0.11, 4.5, 50.75], [0.11, 2.49, 50.75], [2.12, 4.5, 50.75], [0.11, 2.49, 48.61], [0.11, 4.5, 48.61], [2.12, 2.49, 48.61], [2.12, 2.49, 46.47], [0.11, 4.5, 46.47], [0.11, 2.49, 46.47], [2.12, 4.5, 46.47], [0.11, 2.49, 44.33], [0.11, 4.5, 44.33], [2.12, 2.49, 44.33], [2.12, 2.49, 42.18], [0.11, 4.49, 42.16], [0.11, 2.5, 42.2], [2.12, 4.49, 42.19], [0.11, 2.41, 40.01], [0.1, 4.45, 40.01], [2.12, 2.46, 40.02], [2.11, 2.39, 37.87], [0.1, 4.45, 37.85], [0.1, 2.4, 37.87], [2.11, 4.44, 37.6], [0.11, 18.53, 57.12], [0.1, 0.49, 57.19], [2.12, 18.53, 57.19], [2.12, 18.53, 55.05], [0.11, 0.49, 55.05], [0.11, 18.53, 55.02], [2.12, 0.49, 55.01], [0.11, 18.53, 52.89], [0.11, 0.49, 52.89], [2.12, 18.53, 52.89], [2.12, 18.53, 50.75], [0.11, 0.49, 50.75], [0.11, 18.53, 50.75], [2.12, 0.49, 50.75], [0.11, 18.53, 48.61], [0.11, 0.49, 48.61], [2.12, 18.53, 48.61], [2.12, 18.53, 46.47], [0.11, 0.49, 46.47], [0.11, 18.53, 46.47], [2.12, 0.49, 46.47], [0.11, 18.53, 44.33], [0.11, 0.49, 44.33], [2.12, 18.53, 44.33], [2.12, 18.53, 42.18], [0.11, 0.48, 42.2], [0.11, 18.52, 42.2], [2.12, 0.49, 42.26], [0.1, 18.6, 40.02], [0.1, 0.48, 40.19], [2.12, 18.6, 40.03], [2.11, 18.57, 37.88], [0.1, 0.48, 37.18], [0.1, 18.59, 37.87], [2.11, 0.46, 37.04]], "relaxed_positions_A": [[2.01, 5.13, 6.81], [4.02, 6.5, 8.01], [4.01, 1.83, 8.22], [2.0, 3.48, 9.35], [2.0, 8.78, 9.65], [4.02, 5.36, 10.37], [4.01, 0.61, 10.68], [2.0, 2.27, 11.8], [2.01, 7.55, 11.98], [0.0, 8.96, 13.18], [4.02, 4.61, 14.18], [2.01, 6.02, 15.38], [2.01, 1.3, 15.56], [4.02, 2.95, 16.67], [4.02, 8.18, 16.94], [2.01, 4.8, 17.72], [2.01, 0.01, 17.99], [4.02, 1.66, 19.1], [4.02, 6.96, 19.28], [2.01, 8.37, 20.49], [2.01, 4.02, 21.48], [0.0, 5.43, 22.68], [4.02, 0.71, 22.86], [2.01, 2.36, 23.97], [2.01, 7.59, 24.24], [4.02, 4.21, 25.03], [0.0, 9.44, 25.3], [2.01, 1.07, 26.41], [2.01, 6.37, 26.58], [0.0, 7.78, 27.79], [4.02, 3.43, 28.78], [2.01, 4.83, 29.99], [2.02, 0.16, 30.09], [0.01, 1.79, 31.23], [0.01, 7.03, 31.44], [2.02, 3.59, 32.31], [2.02, 8.87, 32.53], [0.01, 0.48, 33.7], [0.01, 5.8, 33.75], [2.02, 7.18, 34.94], [2.01, 15.15, 6.81], [4.02, 16.53, 8.01], [4.01, 11.85, 8.22], [2.0, 13.51, 9.35], [2.0, 18.8, 9.65], [4.02, 15.39, 10.37], [4.01, 10.63, 10.68], [2.0, 12.29, 11.8], [2.01, 17.58, 11.98], [0.0, 18.98, 13.18], [4.02, 14.64, 14.18], [2.01, 16.04, 15.38], [2.01, 11.32, 15.56], [4.02, 12.97, 16.67], [4.02, 18.2, 16.94], [2.01, 14.82, 17.72], [2.01, 10.03, 17.99], [4.02, 11.68, 19.1], [4.02, 16.98, 19.28], [2.01, 18.39, 20.49], [2.01, 14.05, 21.48], [0.0, 15.45, 22.68], [4.02, 10.73, 22.86], [2.01, 12.38, 23.97], [2.01, 17.61, 24.24], [4.02, 14.23, 25.03], [0.0, 19.46, 25.3], [2.01, 11.09, 26.41], [2.01, 16.39, 26.58], [0.0, 17.8, 27.79], [4.02, 13.45, 28.78], [2.01, 14.85, 30.0], [2.02, 10.19, 30.11], [0.0, 11.81, 31.26], [0.01, 17.06, 31.47], [2.02, 13.62, 32.34], [2.01, 18.91, 32.53], [0.01, 10.49, 33.7], [0.0, 15.87, 33.81], [2.01, 17.3, 34.97], [0.1, 14.52, 57.15], [0.1, 16.52, 57.22], [2.11, 14.52, 57.22], [2.11, 14.52, 55.08], [0.1, 16.52, 55.08], [0.1, 14.52, 55.05], [2.11, 16.52, 55.04], [0.1, 14.52, 52.92], [0.1, 16.52, 52.92], [2.11, 14.52, 52.92], [2.11, 14.52, 50.78], [0.1, 16.52, 50.78], [0.1, 14.52, 50.78], [2.11, 16.52, 50.78], [0.1, 14.52, 48.64], [0.1, 16.52, 48.64], [2.11, 14.52, 48.64], [2.11, 14.52, 46.5], [0.1, 16.52, 46.5], [0.1, 14.52, 46.5], [2.11, 16.52, 46.5], [0.1, 14.52, 44.36], [0.1, 16.52, 44.36], [2.11, 14.52, 44.36], [2.11, 14.52, 42.22], [0.1, 16.53, 42.19], [0.1, 14.53, 42.22], [2.11, 16.53, 42.18], [0.1, 14.46, 40.06], [0.1, 16.53, 40.05], [2.11, 14.47, 40.03], [2.11, 14.5, 37.91], [0.1, 16.53, 37.99], [0.1, 14.49, 37.89], [2.11, 16.53, 38.08], [0.1, 10.51, 57.15], [0.1, 12.51, 57.22], [2.11, 10.51, 57.22], [2.11, 10.51, 55.08], [0.1, 12.51, 55.08], [0.1, 10.51, 55.05], [2.11, 12.51, 55.04], [0.1, 10.51, 52.92], [0.1, 12.51, 52.92], [2.11, 10.51, 52.92], [2.11, 10.51, 50.78], [0.1, 12.52, 50.78], [0.1, 10.51, 50.78], [2.11, 12.52, 50.78], [0.1, 10.51, 48.64], [0.1, 12.52, 48.64], [2.11, 10.51, 48.64], [2.11, 10.51, 46.5], [0.1, 12.52, 46.5], [0.1, 10.51, 46.5], [2.11, 12.52, 46.5], [0.1, 10.51, 44.36], [0.1, 12.52, 44.36], [2.11, 10.51, 44.36], [2.11, 10.52, 42.22], [0.1, 12.52, 42.23], [0.1, 10.51, 42.22], [2.11, 12.52, 42.26], [0.1, 10.59, 40.06], [0.1, 12.53, 40.17], [2.11, 10.56, 40.04], [2.11, 10.57, 37.91], [0.1, 12.53, 37.4], [0.1, 10.58, 37.91], [2.11, 12.54, 37.11], [0.1, 6.5, 57.15], [0.1, 8.5, 57.22], [2.11, 6.5, 57.22], [2.11, 6.5, 55.08], [0.1, 8.5, 55.08], [0.1, 6.5, 55.05], [2.11, 8.5, 55.04], [0.1, 6.5, 52.92], [0.1, 8.51, 52.92], [2.11, 6.5, 52.92], [2.11, 6.5, 50.78], [0.1, 8.51, 50.78], [0.1, 6.5, 50.78], [2.11, 8.51, 50.78], [0.1, 6.5, 48.64], [0.1, 8.51, 48.64], [2.11, 6.5, 48.64], [2.11, 6.5, 46.5], [0.1, 8.51, 46.5], [0.1, 6.5, 46.5], [2.11, 8.51, 46.5], [0.1, 6.5, 44.36], [0.1, 8.51, 44.36], [2.11, 6.5, 44.36], [2.11, 6.5, 42.22], [0.1, 8.51, 42.2], [0.1, 6.5, 42.2], [2.11, 8.5, 42.19], [0.1, 6.49, 40.07], [0.1, 8.53, 40.05], [2.11, 6.48, 40.06], [2.11, 6.5, 37.91], [0.1, 8.54, 37.97], [0.1, 6.5, 37.95], [2.11, 8.55, 37.89], [0.1, 2.49, 57.15], [0.1, 4.5, 57.22], [2.11, 2.49, 57.22], [2.11, 2.49, 55.08], [0.1, 4.5, 55.08], [0.1, 2.49, 55.05], [2.11, 4.5, 55.04], [0.1, 2.49, 52.92], [0.1, 4.5, 52.92], [2.11, 2.49, 52.92], [2.11, 2.49, 50.78], [0.1, 4.5, 50.78], [0.1, 2.49, 50.78], [2.11, 4.5, 50.78], [0.1, 2.49, 48.64], [0.1, 4.5, 48.64], [2.11, 2.49, 48.64], [2.11, 2.49, 46.5], [0.1, 4.5, 46.5], [0.1, 2.49, 46.5], [2.11, 4.5, 46.5], [0.1, 2.49, 44.36], [0.1, 4.5, 44.36], [2.11, 2.49, 44.36], [2.11, 2.49, 42.21], [0.1, 4.49, 42.2], [0.1, 2.5, 42.21], [2.11, 4.5, 42.19], [0.1, 2.42, 40.04], [0.1, 4.46, 40.01], [2.11, 2.47, 40.02], [2.11, 2.43, 37.89], [0.1, 4.46, 37.88], [0.1, 2.42, 37.89], [2.11, 4.46, 37.64], [0.1, 18.53, 57.15], [0.1, 0.49, 57.22], [2.11, 18.53, 57.22], [2.11, 18.53, 55.08], [0.1, 0.49, 55.08], [0.1, 18.53, 55.05], [2.11, 0.49, 55.04], [0.1, 18.53, 52.92], [0.1, 0.49, 52.92], [2.11, 18.53, 52.92], [2.11, 18.53, 50.78], [0.1, 0.49, 50.78], [0.1, 18.53, 50.78], [2.11, 0.49, 50.78], [0.1, 18.53, 48.64], [0.1, 0.49, 48.64], [2.11, 18.53, 48.64], [2.11, 18.53, 46.5], [0.1, 0.49, 46.5], [0.1, 18.53, 46.5], [2.11, 0.49, 46.5], [0.1, 18.53, 44.36], [0.1, 0.49, 44.36], [2.11, 18.53, 44.36], [2.11, 18.53, 42.23], [0.1, 0.49, 42.23], [0.1, 18.52, 42.22], [2.11, 0.49, 42.26], [0.1, 18.59, 40.07], [0.1, 0.48, 40.18], [2.11, 18.59, 40.04], [2.11, 18.57, 37.95], [0.1, 0.48, 37.33], [0.1, 18.57, 37.9], [2.11, 0.47, 37.12]], "largest_force_eV_per_A": 0.042}, "notes_on_the_results": {"warnings": ["In the slab of Mg₃NF₃, the elements' potentials have shifted from the bulk's by amounts that differ by 0.41 eV, and their mean places its edges."]}, "run_times": ["structure search with the learned potential PET-MAD and D3 (255 atoms): 816 s on 16 vCPUs (AMD EPYC).", "r²SCAN+rVV10 potentials and edges of a bulk crystal in our DFT code, 2 runs (7 to 10 atoms): 6 to 17 s each on 16 vCPUs (AMD EPYC, Intel Xeon).", "HSE06 band edges of a bulk crystal in our DFT code, 2 runs (7 to 10 atoms): 4 to 19 s each on 16 vCPUs (AMD EPYC, Intel Xeon).", "r²SCAN+rVV10 relaxation of a slab in our DFT code, 5 runs (80 to 255 atoms): 145 to 2,551 s each on 16 vCPUs (AMD EPYC, Intel Xeon).", "r²SCAN+rVV10 single point of a slab in our DFT code, 4 runs (80 to 255 atoms): 99 to 951 s each on 16 vCPUs (AMD EPYC, Intel Xeon).", "r²SCAN+rVV10 single point of a slab in our DFT code (255 atoms): 379 s on 60 vCPUs (Intel Xeon).", "r²SCAN+rVV10 single point of a slab in our DFT code, with no result as it stopped with an error, 2 runs: 664 to 681 s each on 16 vCPUs (Intel Xeon)."]}